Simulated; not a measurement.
{"material": "I4/mmm TiAl₃(112) on Fd-3m La₂Hf₂O₇(110)", "family": "metals on semiconductors and insulators", "design": {"substrate": "La2Hf2O7", "film": "TiAl3", "fit": 1}, "method": "One abrupt interface between two stoichiometric slabs in vacuum, at 0 K, with the film strained to the substrate. Indices are on the axes of each space group's standard setting. Each crystal was relaxed beforehand in r²SCAN+rVV10 in VASP. The learned potential PET-MAD ranked its faces and endings, and with D3 chose the arrangement, and but for magnetic metals and some other magnets set the film's thinning and inner displacements and each slab's far face, which DFT holds as they are. r²SCAN+rVV10 in our DFT code (PAW, 480 eV, dipole correction) relaxed up to 6 Å on each side of the interface, and the same atoms of each slab alone, for up to three pairs of endings. The values are those of the pair with the highest work of separation less the cost of its two cuts, which is the potential's less what the bare slabs gain in DFT. Band edges are those of the unstrained bulk crystals in HSE06, plus any spin–orbit shift from r²SCAN in VASP, lined up by the atoms' potentials in each slab's middle, and followed to the interface along any field there.", "check_against_measurements": {"summary": "The barriers were compared with published measurements on 249 pairs, whatever face was measured and with a pair's two barriers related by its measured gap, and were 0.45 eV off for electrons and 0.53 for holes (root mean square), with the largest misses on wide gaps. Their differences between two substrates under one metal beat predicting none, though for electrons only narrowly without the gaps of over 5 eV, but those between two metals on one substrate didn't: they were 0.44 eV off against 0.38, though 70% of those measured at 0.2 eV or more had the right sign. The works were compared with those of 62 pairs, mostly from liquid drops on ceramics or glass and then raised by 28% (the median by which the solid metals' calculated surface energies exceed their liquids' measured surface tensions), and were 0.76 J/m² too high on average, most of all on nitrides, SiC and diamond, and their differences were worse than predicting none (1.04 against 0.54 J/m²). The dipole is unchecked. Where two metals' barriers were calculated to differ by 0.65 eV or more, the measured difference was typically a third of that, so a ranking of metals is the calculation's, and may not hold in real contacts. The 25 electron barriers that were calculated at 0.6 eV or less, with 1.5 eV or more for holes, were 0.5 eV too low on average. About a fifth of the library was added after this comparison: most of its magnets, ordered alloys and semimetals, every crystal of over 24 atoms, and those with Pr, Nd or a noble gas. Eleven electron barriers with those metals, seven of them Cr's, were then 0.77 eV off, or 0.43 without Cr on BN, which was 2.2 eV too low. Three more were stopped unfinished.", "properties": {"electron barrier": {"bar": "missed, with an error in a change of substrate of 0.63 eV, against a bar of 0.40 and 1.31 for predicting no change", "least_change_taken_as_resolved": "0.65 eV"}, "hole barrier": {"bar": "missed, with an error in a change of substrate of 0.80 eV, against a bar of 0.40 and 1.71 for predicting no change", "least_change_taken_as_resolved": "0.8 eV"}}, "failed": {"a barrier's change between two metals on one substrate": "an error of 0.44 eV, against a bar of 0.40 and 0.38 for predicting no change", "work of separation": "an error in a change of 1.04 J/m², against a bar of 0.45 and 0.54 for predicting no change"}}, "known_limit": "Against measurements of liquid metals on crystals with a gap, this method's works of separation did worse than predicting no change. They are those of ideal, clean faces, and can be many times the measured ones, above all on diamond, SiC and nitrides. Our DFT code often warns that a k-mesh, which is shifted off Γ, lacks the crystal's symmetry. For 107 bulk crystals with that warning, the HSE06 gaps were within 0.1 eV of VASP's. Its effect on the slabs is untested.", "warnings": ["Nothing tests how far the two crystals would react in time, or whether this interface could be grown. Other faces, endings or oxygen contents can give very different values."], "caution": "Some of these results are doubtful; see the notes after them.", "substrate": {"formula": "La2Hf2O7", "space_group": "Fd-3m", "lattice_lengths_A": [10.736, 10.736, 10.736], "face": "(110)", "cells_in_the_ending": 1, "outer_planes_before_relaxing": "O₂, LaHf at 0.3 Å, O₂ at 0.7 Å, La₂Hf₂O₆ at 2.2 Å (the cut goes through a plane of O₄, and leaves it partly filled, with O₂)", "on_the_relaxed_bare_face": "each element's outermost atom lies at a depth of 0.0 Å for O, 0.2 Å for La and 0.3 Å for Hf", "hse06_gap_eV": 5.9, "r2scan_rvv10_gap_without_spin_orbit_coupling_eV": 4.76, "spin_orbit_coupling_included": true, "bare_ionisation_energy_eV": 6.66, "bare_electron_affinity_eV": 0.76}, "film": {"formula": "TiAl3", "space_group": "I4/mmm", "lattice_lengths_A": [3.816, 3.816, 8.548], "face": "(112)", "cells_in_the_ending": 1, "outer_planes_before_relaxing": "TiAl₃, TiAl₃ at 2.3 Å", "on_the_relaxed_bare_face": "each element's outermost atom lies at a depth of 0.0 Å for Al and 0.2 Å for Ti", "note": "The lattice lengths are the unstrained crystal's, and the bare levels the strained film's.", "bare_work_function_eV": 4.22}, "fit": "6 cells of TiAl₃(112) on 2 of La₂Hf₂O₇(110), with [1-10] along [001], in 163.0 Å² and 364 atoms; the film is strained by +0.1% and −0.5% in the plane and +0.2% along its normal", "values": {"electron_barrier_eV": 2.06, "hole_barrier_eV": 3.85, "work_of_separation_J_per_m2": 0.84, "shortest_distance_across_A": 1.81, "interface_dipole_eV": 1.41}, "standard_errors": {}, "definitions": {"electron_barrier_eV": "The substrate's conduction edge less the Fermi level.", "hole_barrier_eV": "The Fermi level less the substrate's valence edge.", "work_of_separation_J_per_m2": "The energy to part the interface into two relaxed slabs, with the film still strained.", "shortest_distance_across_A": "The shortest distance between an atom of the substrate and one of the film.", "interface_dipole_eV": "How far joining raises the film's levels against the substrate's, from where a common vacuum level puts them."}, "search": ["the learned potential PET-MAD, with D3's dispersion, relaxed 32 placings, and has a work of separation of 0.84 J/m² for this one", "La₂Hf₂O₇ ends, before relaxing and in one cell of its face, in O₂, LaHf at 0.3 Å, O₂ at 0.7 Å, La₂Hf₂O₆ at 2.2 Å (the cut goes through a plane of O₄, and leaves it partly filled, with O₂)", "TiAl₃ ends, before relaxing and in one cell of its face, in TiAl₃, TiAl₃ at 2.3 Å"], "other_endings": [], "bonding": "shortest distance across 1.81 Å (Ti–O, the film's atom first); contacts within 1.17 times their covalent radii and 0.7 Å of both atoms' shortest: Ti–O 1.8 per nm² at 1.81–1.92 Å, Al–O 0.6 per nm² at 1.84 Å, Al–Hf 2.5 per nm² at 2.99–3.42 Å, Al–La 3.1 per nm² at 3.03–3.70 Å", "structure": {"cell_A": [[0.0, 10.736, 0.0], [-15.183, 0.0, 0.0], [0.0, 0.0, 48.0]], "symbols": "O O La Hf O O La La Hf Hf O O O O O O O O O O La La Hf Hf O O O O La La Hf Hf O O O O O O O O O O La La Hf Hf O O O O La La Hf Hf O O O O O O O O O O La La Hf Hf O O O O La La Hf Hf O O O O O O O O O O La La Hf Hf O O O O La La Hf Hf O O O O O O O O La Hf O O O O La Hf O O La La Hf Hf O O O O O O O O O O La La Hf Hf O O O O La La Hf Hf O O O O O O O O O O La La Hf Hf O O O O La La Hf Hf O O O O O O O O O O La La Hf Hf O O O O La La Hf Hf O O O O O O O O O O La La Hf Hf O O O O La La Hf Hf O O O O O O O O La Hf O O Ti Al Al Al Ti Al Al Al Ti Al Al Al Ti Al Al Al Ti Al Al Al Ti Al Al Al Ti Al Al Al Ti Al Al Al Ti Al Al Al Ti Al Al Al Ti Al Al Al Ti Al Al Al Ti Al Al Al Ti Al Al Al Ti Al Al Al Ti Al Al Al Ti Al Al Al Ti Al Al Al Ti Al Al Al Ti Al Al Al Ti Al Al Al Ti Al Al Al Ti Al Al Al Ti Al Al Al Ti Al Al Al Ti Al Al Al Ti Al Al Al Ti Al Al Al Ti Al Al Al Ti Al Al Al Ti Al Al Al Ti Al Al Al Ti Al Al Al Ti Al Al Al Ti Al Al Al Ti Al Al Al", "substrate_atoms": 220, "positions_from_the_learned_potential_A": [[-1.69, 8.11, 7.43], [-5.9, 8.11, 7.42], [-3.8, 9.57, 7.63], [-0.0, 9.23, 7.77], [-6.12, 0.01, 7.98], [-1.47, 0.01, 7.98], [-5.67, 6.7, 9.39], [-1.92, 6.7, 9.39], [-5.79, 1.2, 9.58], [-1.8, 1.2, 9.58], [-3.8, 8.3, 9.45], [-15.18, 5.51, 9.53], [-15.18, 2.12, 9.51], [-3.8, 0.72, 9.26], [-15.18, 8.55, 9.58], [-3.8, 5.18, 9.5], [-6.01, 10.7, 11.09], [-5.34, 2.7, 10.95], [-2.26, 2.7, 10.95], [-1.58, 10.7, 11.09], [-0.0, 4.04, 11.25], [-3.8, 9.26, 11.49], [-7.59, 9.32, 11.48], [-3.8, 4.1, 11.27], [-1.58, 8.07, 11.76], [-2.24, 5.36, 11.77], [-5.36, 5.36, 11.77], [-6.01, 8.07, 11.76], [-1.9, 1.34, 13.29], [-5.69, 1.34, 13.29], [-1.9, 6.71, 13.29], [-5.69, 6.71, 13.29], [-0.0, 2.68, 13.29], [-3.8, 10.74, 13.29], [-3.8, 7.57, 13.29], [-7.59, 5.85, 13.29], [-3.8, 3.16, 13.29], [-7.59, 10.26, 13.29], [-2.24, 5.37, 14.85], [-1.56, 8.05, 14.85], [-6.03, 8.05, 14.85], [-5.35, 5.37, 14.85], [-3.8, 9.39, 15.19], [-7.59, 4.03, 15.19], [-3.8, 4.03, 15.19], [-7.59, 9.39, 15.19], [-5.35, 2.68, 15.53], [-6.03, 10.74, 15.53], [-1.56, 10.74, 15.53], [-2.24, 2.68, 15.53], [-5.69, 6.71, 17.09], [-1.9, 6.71, 17.09], [-5.69, 1.34, 17.09], [-1.9, 1.34, 17.09], [-3.8, 8.05, 17.09], [-7.59, 5.37, 17.09], [-7.59, 2.2, 17.09], [-3.8, 0.48, 17.09], [-7.59, 8.53, 17.09], [-3.8, 4.89, 17.09], [-6.03, 0.0, 18.65], [-5.35, 2.68, 18.65], [-2.24, 2.68, 18.65], [-1.56, 0.0, 18.65], [-7.59, 4.03, 18.99], [-3.8, 9.39, 18.99], [-7.59, 9.39, 18.99], [-3.8, 4.03, 18.99], [-1.56, 8.05, 19.33], [-2.24, 5.37, 19.33], [-5.35, 5.37, 19.33], [-6.03, 8.05, 19.33], [-1.91, 1.41, 20.82], [-5.67, 1.42, 20.84], [-1.88, 6.68, 20.86], [-5.71, 6.67, 20.87], [-7.59, 2.7, 20.92], [-3.8, 0.03, 20.86], [-3.8, 7.55, 20.87], [-7.59, 5.85, 20.87], [-3.81, 3.2, 20.92], [-7.62, 10.21, 20.93], [-2.24, 5.4, 22.45], [-1.55, 8.05, 22.41], [-6.05, 8.05, 22.41], [-5.35, 5.37, 22.43], [-3.82, 9.21, 22.61], [-7.55, 4.1, 22.91], [-3.79, 4.11, 22.89], [-7.59, 9.3, 22.77], [-5.36, 2.72, 23.19], [-5.97, 10.7, 23.08], [-1.64, 10.72, 23.08], [-2.2, 2.77, 23.11], [-5.55, 6.61, 24.98], [-1.93, 6.7, 24.77], [-5.78, 1.24, 24.55], [-1.82, 1.32, 24.49], [-3.76, 8.26, 24.64], [-7.53, 5.51, 24.68], [-7.59, 2.13, 24.71], [-3.79, 1.06, 25.01], [-7.55, 8.51, 24.78], [-3.76, 5.14, 24.69], [-6.08, 10.53, 26.01], [-1.46, 0.09, 26.04], [-3.67, 9.78, 26.46], [-7.74, 9.49, 26.5], [-1.75, 8.41, 27.06], [-4.58, 7.51, 27.09], [-9.28, 8.11, 7.43], [-13.5, 8.11, 7.42], [-11.39, 9.57, 7.63], [-7.59, 9.23, 7.77], [-13.71, 0.01, 7.98], [-9.07, 0.01, 7.98], [-13.26, 6.7, 9.39], [-9.52, 6.7, 9.39], [-13.38, 1.2, 9.58], [-9.4, 1.2, 9.58], [-11.39, 8.3, 9.45], [-7.59, 5.51, 9.53], [-7.59, 2.12, 9.51], [-11.39, 0.72, 9.26], [-7.59, 8.55, 9.58], [-11.39, 5.18, 9.5], [-13.6, 10.7, 11.09], [-12.93, 2.7, 10.95], [-9.85, 2.7, 10.95], [-9.17, 10.7, 11.09], [-7.59, 4.04, 11.25], [-11.39, 9.26, 11.49], [-0.0, 9.32, 11.48], [-11.39, 4.1, 11.27], [-9.17, 8.07, 11.76], [-9.83, 5.36, 11.77], [-12.95, 5.36, 11.77], [-13.6, 8.07, 11.76], [-9.49, 1.34, 13.29], [-13.29, 1.34, 13.29], [-9.49, 6.71, 13.29], [-13.29, 6.71, 13.29], [-7.59, 2.68, 13.29], [-11.39, 10.74, 13.29], [-11.39, 7.57, 13.29], [0.0, 5.85, 13.29], [-11.39, 3.16, 13.29], [0.0, 10.26, 13.29], [-9.83, 5.37, 14.85], [-9.15, 8.05, 14.85], [-13.63, 8.05, 14.85], [-12.95, 5.37, 14.85], [-11.39, 9.39, 15.19], [0.0, 4.03, 15.19], [-11.39, 4.03, 15.19], [0.0, 9.39, 15.19], [-12.95, 2.68, 15.53], [-13.63, 10.74, 15.53], [-9.15, 10.74, 15.53], [-9.83, 2.68, 15.53], [-13.29, 6.71, 17.09], [-9.49, 6.71, 17.09], [-13.29, 1.34, 17.09], [-9.49, 1.34, 17.09], [-11.39, 8.05, 17.09], [0.0, 5.37, 17.09], [0.0, 2.2, 17.09], [-11.39, 0.48, 17.09], [0.0, 8.53, 17.09], [-11.39, 4.89, 17.09], [-13.63, 0.0, 18.65], [-12.95, 2.68, 18.65], [-9.83, 2.68, 18.65], [-9.15, 0.0, 18.65], [0.0, 4.03, 18.99], [-11.39, 9.39, 18.99], [0.0, 9.39, 18.99], [-11.39, 4.03, 18.99], [-9.15, 8.05, 19.33], [-9.83, 5.37, 19.33], [-12.95, 5.37, 19.33], [-13.63, 8.05, 19.33], [-9.51, 1.4, 20.83], [-13.25, 1.4, 20.83], [-9.47, 6.67, 20.87], [-13.3, 6.67, 20.87], [-15.17, 2.7, 20.91], [-11.38, 10.72, 20.91], [-11.39, 7.55, 20.9], [-0.0, 5.84, 20.87], [-11.38, 3.18, 20.91], [-15.18, 10.26, 20.9], [-9.81, 5.37, 22.42], [-9.15, 8.02, 22.48], [-13.64, 8.05, 22.42], [-12.95, 5.36, 22.42], [-11.42, 9.18, 22.67], [-15.17, 4.08, 22.88], [-11.39, 4.12, 22.88], [-0.01, 9.33, 22.73], [-12.93, 2.72, 23.16], [-13.55, 10.7, 23.1], [-9.22, 10.69, 23.14], [-9.8, 2.74, 23.15], [-13.25, 6.6, 24.9], [-9.5, 6.64, 24.77], [-13.36, 1.27, 24.53], [-9.42, 1.32, 24.5], [-11.44, 8.23, 24.79], [-0.02, 5.52, 24.63], [-15.16, 2.17, 24.64], [-11.38, 1.05, 25.03], [-0.06, 8.57, 24.68], [-11.38, 5.14, 24.67], [-13.6, 10.63, 26.06], [-9.16, 0.0, 26.1], [-11.36, 9.8, 26.48], [-0.04, 9.45, 26.46], [-9.28, 7.96, 26.87], [-14.0, 7.75, 26.98], [-12.12, 10.03, 40.46], [-11.93, 7.35, 40.58], [-9.52, 8.73, 40.52], [-9.52, 0.61, 40.52], [-13.53, 7.35, 38.27], [-13.57, 10.04, 38.21], [-11.01, 0.64, 38.25], [-11.01, 8.69, 38.25], [-9.93, 10.03, 35.96], [-9.93, 7.35, 35.96], [-12.46, 8.69, 35.97], [-12.46, 0.64, 35.97], [-11.37, 7.35, 33.68], [-11.38, 10.04, 33.68], [-13.9, 0.64, 33.68], [-13.9, 8.69, 33.68], [-12.82, 10.04, 31.44], [-12.85, 7.33, 31.4], [-10.27, 8.7, 31.47], [-10.28, 0.67, 31.47], [-9.19, 7.5, 28.71], [-9.33, 10.1, 29.29], [-11.74, 0.7, 29.27], [-11.73, 8.69, 29.36], [-12.12, 4.67, 40.46], [-11.93, 1.98, 40.58], [-9.52, 3.36, 40.52], [-9.52, 5.98, 40.52], [-13.53, 1.98, 38.27], [-13.57, 4.67, 38.21], [-11.01, 6.01, 38.25], [-11.01, 3.33, 38.25], [-9.93, 4.67, 35.96], [-9.93, 1.98, 35.96], [-12.46, 3.33, 35.97], [-12.46, 6.01, 35.97], [-11.37, 1.98, 33.68], [-11.38, 4.67, 33.68], [-13.9, 6.01, 33.68], [-13.9, 3.33, 33.68], [-12.81, 4.67, 31.38], [-12.81, 2.0, 31.45], [-10.28, 3.35, 31.38], [-10.3, 6.01, 31.35], [-9.17, 2.0, 29.17], [-9.3, 4.71, 28.96], [-11.75, 6.03, 29.08], [-11.76, 3.31, 29.13], [-2.0, 10.03, 40.46], [-1.81, 7.35, 40.58], [-14.58, 8.73, 40.52], [-14.58, 0.61, 40.52], [-3.41, 7.35, 38.27], [-3.44, 10.04, 38.21], [-0.89, 0.64, 38.25], [-0.89, 8.69, 38.25], [-14.99, 10.03, 35.96], [-15.0, 7.35, 35.96], [-2.34, 8.69, 35.97], [-2.34, 0.64, 35.97], [-1.25, 7.35, 33.68], [-1.25, 10.04, 33.68], [-3.78, 0.64, 33.68], [-3.78, 8.69, 33.68], [-2.69, 10.01, 31.37], [-2.72, 7.31, 31.33], [-0.2, 8.67, 31.38], [-0.18, 0.65, 31.43], [-14.14, 7.4, 28.8], [-14.41, 10.04, 29.28], [-1.61, 0.64, 29.11], [-1.63, 8.53, 28.92], [-2.0, 4.67, 40.46], [-1.81, 1.98, 40.58], [-14.58, 3.36, 40.52], [-14.58, 5.98, 40.52], [-3.41, 1.98, 38.27], [-3.44, 4.67, 38.21], [-0.89, 6.01, 38.25], [-0.89, 3.33, 38.25], [-14.99, 4.67, 35.96], [-15.0, 1.98, 35.96], [-2.34, 3.33, 35.97], [-2.34, 6.01, 35.97], [-1.25, 1.98, 33.68], [-1.25, 4.67, 33.68], [-3.78, 6.01, 33.68], [-3.78, 3.33, 33.68], [-2.7, 4.64, 31.38], [-2.66, 1.96, 31.44], [-0.15, 3.33, 31.38], [-0.16, 5.99, 31.35], [-14.21, 1.97, 29.18], [-14.33, 4.65, 28.98], [-1.67, 5.92, 29.13], [-1.64, 3.25, 29.13], [-7.06, 10.03, 40.46], [-6.87, 7.35, 40.58], [-4.46, 8.73, 40.52], [-4.46, 0.61, 40.52], [-8.47, 7.35, 38.27], [-8.51, 10.04, 38.21], [-5.95, 0.64, 38.25], [-5.95, 8.69, 38.25], [-4.87, 10.03, 35.96], [-4.87, 7.35, 35.96], [-7.4, 8.69, 35.97], [-7.4, 0.64, 35.97], [-6.31, 7.35, 33.68], [-6.32, 10.04, 33.68], [-8.84, 0.64, 33.68], [-8.84, 8.69, 33.68], [-7.76, 10.04, 31.46], [-7.8, 7.34, 31.37], [-5.25, 8.64, 31.45], [-5.24, 0.66, 31.46], [-4.25, 7.31, 28.85], [-4.4, 10.02, 29.37], [-6.71, 0.67, 29.14], [-6.77, 8.7, 29.2], [-7.06, 4.67, 40.46], [-6.87, 1.98, 40.58], [-4.46, 3.36, 40.52], [-4.46, 5.98, 40.52], [-8.47, 1.98, 38.27], [-8.51, 4.67, 38.21], [-5.95, 6.01, 38.25], [-5.95, 3.33, 38.25], [-4.87, 4.67, 35.96], [-4.87, 1.98, 35.96], [-7.4, 3.33, 35.97], [-7.4, 6.01, 35.97], [-6.31, 1.98, 33.68], [-6.32, 4.67, 33.68], [-8.84, 6.01, 33.68], [-8.84, 3.33, 33.68], [-7.78, 4.65, 31.38], [-7.75, 1.99, 31.43], [-5.23, 3.32, 31.4], [-5.26, 5.98, 31.36], [-4.11, 1.94, 29.23], [-4.29, 4.61, 29.05], [-6.77, 6.01, 29.13], [-6.71, 3.28, 29.12]], "relaxed_positions_A": [[-1.69, 8.11, 7.43], [-5.9, 8.11, 7.42], [-3.8, 9.57, 7.63], [-0.0, 9.23, 7.77], [-6.12, 0.01, 7.98], [-1.47, 0.01, 7.98], [-5.67, 6.7, 9.39], [-1.92, 6.7, 9.39], [-5.79, 1.2, 9.58], [-1.8, 1.2, 9.58], [-3.8, 8.3, 9.45], [-15.18, 5.51, 9.53], [-15.18, 2.12, 9.51], [-3.8, 0.72, 9.26], [-15.18, 8.55, 9.58], [-3.8, 5.18, 9.5], [-6.01, 10.7, 11.09], [-5.34, 2.7, 10.95], [-2.26, 2.7, 10.95], [-1.58, 10.7, 11.09], [-0.0, 4.04, 11.25], [-3.8, 9.26, 11.49], [-7.59, 9.32, 11.48], [-3.8, 4.1, 11.27], [-1.58, 8.07, 11.76], [-2.24, 5.36, 11.77], [-5.36, 5.36, 11.77], [-6.01, 8.07, 11.76], [-1.9, 1.34, 13.29], [-5.69, 1.34, 13.29], [-1.9, 6.71, 13.29], [-5.69, 6.71, 13.29], [0.0, 2.68, 13.29], [-3.8, 10.74, 13.29], [-3.8, 7.57, 13.29], [-7.59, 5.85, 13.29], [-3.8, 3.16, 13.29], [-7.59, 10.26, 13.29], [-2.24, 5.37, 14.85], [-1.56, 8.05, 14.85], [-6.03, 8.05, 14.85], [-5.35, 5.37, 14.85], [-3.8, 9.39, 15.19], [-7.59, 4.03, 15.19], [-3.8, 4.03, 15.19], [-7.59, 9.39, 15.19], [-5.35, 2.68, 15.53], [-6.03, 10.74, 15.53], [-1.56, 10.74, 15.53], [-2.24, 2.68, 15.53], [-5.69, 6.71, 17.09], [-1.9, 6.71, 17.09], [-5.69, 1.34, 17.09], [-1.9, 1.34, 17.09], [-3.8, 8.05, 17.09], [-7.59, 5.37, 17.09], [-7.59, 2.2, 17.09], [-3.8, 0.48, 17.09], [-7.59, 8.53, 17.09], [-3.8, 4.89, 17.09], [-6.03, 0.0, 18.65], [-5.35, 2.68, 18.65], [-2.24, 2.68, 18.65], [-1.56, 0.0, 18.65], [-7.59, 4.03, 18.99], [-3.8, 9.39, 18.99], [-7.59, 9.39, 18.99], [-3.8, 4.03, 18.99], [-1.56, 8.05, 19.33], [-2.24, 5.37, 19.33], [-5.35, 5.37, 19.33], [-6.03, 8.05, 19.33], [-1.91, 1.41, 20.86], [-5.66, 1.4, 20.88], [-1.89, 6.67, 20.87], [-5.7, 6.68, 20.88], [-7.6, 2.7, 20.92], [-3.78, 0.01, 20.88], [-3.81, 7.54, 20.86], [-7.59, 5.86, 20.87], [-3.83, 3.18, 20.91], [-7.6, 10.2, 20.92], [-2.28, 5.33, 22.34], [-1.51, 8.16, 22.22], [-6.02, 8.03, 22.46], [-5.36, 5.38, 22.47], [-3.7, 9.17, 22.65], [-7.57, 4.06, 22.93], [-3.8, 4.11, 22.9], [-7.57, 9.31, 22.77], [-5.39, 2.7, 23.17], [-5.98, 10.71, 23.09], [-1.61, 10.75, 23.1], [-2.22, 2.75, 23.13], [-5.57, 6.65, 24.76], [-2.08, 6.51, 25.56], [-5.78, 1.24, 24.56], [-1.82, 1.33, 24.54], [-3.58, 8.21, 24.66], [-7.54, 5.52, 24.65], [-7.6, 2.13, 24.72], [-3.81, 1.04, 25.01], [-7.54, 8.49, 24.76], [-3.78, 5.08, 24.73], [-6.08, 10.48, 25.98], [-1.47, 0.06, 26.05], [-3.7, 9.77, 26.47], [-7.76, 9.45, 26.49], [-1.7, 8.44, 27.16], [-4.35, 7.33, 27.01], [-9.28, 8.11, 7.43], [-13.5, 8.11, 7.42], [-11.39, 9.57, 7.63], [-7.59, 9.23, 7.77], [-13.71, 0.01, 7.98], [-9.07, 0.01, 7.98], [-13.26, 6.7, 9.39], [-9.52, 6.7, 9.39], [-13.38, 1.2, 9.58], [-9.4, 1.2, 9.58], [-11.39, 8.3, 9.45], [-7.59, 5.51, 9.53], [-7.59, 2.12, 9.51], [-11.39, 0.72, 9.26], [-7.59, 8.55, 9.58], [-11.39, 5.18, 9.5], [-13.6, 10.7, 11.09], [-12.93, 2.7, 10.95], [-9.85, 2.7, 10.95], [-9.17, 10.7, 11.09], [-7.59, 4.04, 11.25], [-11.39, 9.26, 11.49], [-0.0, 9.32, 11.48], [-11.39, 4.1, 11.27], [-9.17, 8.07, 11.76], [-9.83, 5.36, 11.77], [-12.95, 5.36, 11.77], [-13.6, 8.07, 11.76], [-9.49, 1.34, 13.29], [-13.29, 1.34, 13.29], [-9.49, 6.71, 13.29], [-13.29, 6.71, 13.29], [-7.59, 2.68, 13.29], [-11.39, 10.74, 13.29], [-11.39, 7.57, 13.29], [0.0, 5.85, 13.29], [-11.39, 3.16, 13.29], [0.0, 10.26, 13.29], [-9.83, 5.37, 14.85], [-9.15, 8.05, 14.85], [-13.63, 8.05, 14.85], [-12.95, 5.37, 14.85], [-11.39, 9.39, 15.19], [0.0, 4.03, 15.19], [-11.39, 4.03, 15.19], [0.0, 9.39, 15.19], [-12.95, 2.68, 15.53], [-13.63, 10.74, 15.53], [-9.15, 10.74, 15.53], [-9.83, 2.68, 15.53], [-13.29, 6.71, 17.09], [-9.49, 6.71, 17.09], [-13.29, 1.34, 17.09], [-9.49, 1.34, 17.09], [-11.39, 8.05, 17.09], [0.0, 5.37, 17.09], [0.0, 2.2, 17.09], [-11.39, 0.48, 17.09], [0.0, 8.53, 17.09], [-11.39, 4.89, 17.09], [-13.63, 0.0, 18.65], [-12.95, 2.68, 18.65], [-9.83, 2.68, 18.65], [-9.15, 0.0, 18.65], [0.0, 4.03, 18.99], [-11.39, 9.39, 18.99], [0.0, 9.39, 18.99], [-11.39, 4.03, 18.99], [-9.15, 8.05, 19.33], [-9.83, 5.37, 19.33], [-12.95, 5.37, 19.33], [-13.63, 8.05, 19.33], [-9.52, 1.41, 20.85], [-13.27, 1.42, 20.88], [-9.47, 6.67, 20.88], [-13.31, 6.68, 20.88], [-15.19, 2.74, 20.94], [-11.39, 10.74, 20.9], [-11.39, 7.56, 20.89], [0.0, 5.85, 20.86], [-11.39, 3.2, 20.91], [-15.15, 10.31, 20.89], [-9.83, 5.37, 22.43], [-9.14, 8.04, 22.47], [-13.63, 8.06, 22.44], [-12.99, 5.38, 22.45], [-11.4, 9.21, 22.68], [-15.28, 4.15, 22.93], [-11.42, 4.13, 22.9], [-0.01, 9.35, 22.73], [-12.95, 2.73, 23.16], [-13.55, 10.73, 23.11], [-9.2, 10.71, 23.12], [-9.82, 2.74, 23.15], [-13.35, 6.66, 24.78], [-9.53, 6.64, 24.78], [-13.37, 1.31, 24.54], [-9.43, 1.32, 24.51], [-11.46, 8.23, 24.78], [-0.16, 5.56, 24.73], [-15.18, 2.2, 24.68], [-11.39, 1.0, 24.97], [-0.07, 8.57, 24.67], [-11.43, 5.16, 24.67], [-13.62, 10.67, 26.08], [-9.18, -0.02, 26.08], [-11.39, 9.77, 26.51], [-0.02, 9.44, 26.43], [-9.26, 7.94, 26.86], [-13.94, 7.79, 26.98], [-12.07, 9.99, 40.49], [-11.88, 7.31, 40.6], [-9.47, 8.68, 40.55], [-9.47, 0.56, 40.55], [-13.48, 7.31, 38.3], [-13.51, 9.99, 38.24], [-10.96, 0.6, 38.27], [-10.96, 8.65, 38.27], [-9.88, 9.99, 35.99], [-9.88, 7.31, 35.99], [-12.41, 8.65, 35.99], [-12.41, 0.6, 35.99], [-11.32, 7.31, 33.7], [-11.32, 9.99, 33.7], [-13.85, 0.6, 33.71], [-13.85, 8.65, 33.7], [-12.76, 9.99, 31.43], [-12.81, 7.29, 31.42], [-10.21, 8.66, 31.52], [-10.22, 0.63, 31.49], [-9.16, 7.45, 28.71], [-9.27, 10.06, 29.27], [-11.68, 0.67, 29.31], [-11.63, 8.6, 29.4], [-12.07, 4.62, 40.49], [-11.88, 1.94, 40.6], [-9.47, 3.31, 40.55], [-9.47, 5.93, 40.55], [-13.48, 1.94, 38.3], [-13.51, 4.62, 38.24], [-10.96, 5.97, 38.27], [-10.96, 3.28, 38.27], [-9.88, 4.62, 35.99], [-9.88, 1.94, 35.99], [-12.41, 3.28, 35.99], [-12.41, 5.97, 35.99], [-11.32, 1.94, 33.7], [-11.32, 4.62, 33.7], [-13.85, 5.96, 33.71], [-13.85, 3.28, 33.7], [-12.76, 4.63, 31.36], [-12.77, 1.96, 31.46], [-10.25, 3.29, 31.37], [-10.25, 5.97, 31.39], [-9.14, 1.95, 29.2], [-9.26, 4.64, 28.95], [-11.67, 5.99, 29.11], [-11.73, 3.26, 29.05], [-1.94, 9.99, 40.49], [-1.76, 7.31, 40.6], [-14.53, 8.68, 40.55], [-14.53, 0.56, 40.55], [-3.36, 7.31, 38.3], [-3.39, 9.99, 38.24], [-0.84, 0.6, 38.27], [-0.84, 8.65, 38.27], [-14.94, 9.99, 35.99], [-14.94, 7.31, 35.99], [-2.29, 8.65, 35.99], [-2.28, 0.6, 35.99], [-1.2, 7.31, 33.7], [-1.2, 9.99, 33.7], [-3.73, 0.6, 33.71], [-3.73, 8.65, 33.7], [-2.63, 9.96, 31.35], [-2.71, 7.27, 31.36], [-0.14, 8.61, 31.44], [-0.12, 0.63, 31.46], [-14.07, 7.36, 28.81], [-14.44, 10.0, 29.32], [-1.6, 0.64, 29.15], [-1.58, 8.5, 28.99], [-1.94, 4.62, 40.49], [-1.76, 1.94, 40.6], [-14.53, 3.31, 40.55], [-14.53, 5.93, 40.55], [-3.36, 1.94, 38.3], [-3.39, 4.62, 38.24], [-0.84, 5.97, 38.27], [-0.84, 3.28, 38.27], [-14.94, 4.62, 35.99], [-14.94, 1.94, 35.99], [-2.29, 3.28, 35.99], [-2.28, 5.97, 35.99], [-1.2, 1.94, 33.7], [-1.2, 4.62, 33.7], [-3.73, 5.96, 33.71], [-3.73, 3.28, 33.7], [-2.66, 4.59, 31.38], [-2.63, 1.92, 31.45], [-0.11, 3.28, 31.37], [-0.11, 5.95, 31.39], [-14.17, 1.92, 29.19], [-14.3, 4.58, 28.97], [-1.59, 5.89, 29.17], [-1.6, 3.21, 29.06], [-7.01, 9.99, 40.49], [-6.82, 7.31, 40.6], [-4.41, 8.68, 40.55], [-4.41, 0.56, 40.55], [-8.42, 7.31, 38.3], [-8.45, 9.99, 38.24], [-5.9, 0.6, 38.27], [-5.9, 8.65, 38.27], [-4.82, 9.99, 35.99], [-4.82, 7.31, 35.99], [-7.35, 8.65, 35.99], [-7.35, 0.6, 35.99], [-6.26, 7.31, 33.7], [-6.26, 9.99, 33.7], [-8.79, 0.6, 33.71], [-8.79, 8.65, 33.7], [-7.69, 9.99, 31.46], [-7.76, 7.29, 31.38], [-5.22, 8.59, 31.49], [-5.2, 0.62, 31.49], [-4.19, 7.23, 28.8], [-4.46, 9.97, 29.4], [-6.71, 0.63, 29.13], [-6.73, 8.62, 29.18], [-7.01, 4.62, 40.49], [-6.82, 1.94, 40.6], [-4.41, 3.31, 40.55], [-4.41, 5.93, 40.55], [-8.42, 1.94, 38.3], [-8.45, 4.62, 38.24], [-5.9, 5.97, 38.27], [-5.9, 3.28, 38.27], [-4.82, 4.62, 35.99], [-4.82, 1.94, 35.99], [-7.35, 3.28, 35.99], [-7.35, 5.97, 35.99], [-6.26, 1.94, 33.7], [-6.26, 4.62, 33.7], [-8.79, 5.96, 33.71], [-8.79, 3.28, 33.7], [-7.72, 4.6, 31.39], [-7.71, 1.94, 31.45], [-5.19, 3.27, 31.41], [-5.21, 5.93, 31.39], [-4.09, 1.89, 29.24], [-4.27, 4.54, 29.05], [-6.72, 5.96, 29.13], [-6.67, 3.23, 29.11]], "largest_force_eV_per_A": 0.06}, "notes_on_the_results": {"warnings": ["La₂Hf₂O₇'s bare levels, and so the dipole, are those of its partly filled plane, and may be far from a real surface's. So may the line-up, where the crystals hardly bond.", "The joined cell has rearranged, moving an atom of O in La₂Hf₂O₇ by 1.8 Å, and another search could end elsewhere.", "The crystals have begun to react or mix, and the values include that. These atoms have lost at least half of their shortest bonds to their own crystal, and are bonded to the other: 1 O of La₂Hf₂O₇ (from Hf to Ti)."]}, "run_times": ["structure search with the learned potential PET-MAD and D3 (364 atoms): 1,217 s on 16 vCPUs (AMD EPYC).", "r²SCAN+rVV10 potentials and edges of a bulk crystal in our DFT code (22 atoms): 9 s on 16 vCPUs (AMD EPYC).", "HSE06 band edges of a bulk crystal in our DFT code (22 atoms): 20 s on 60 vCPUs (AMD EPYC).", "r²SCAN+rVV10 relaxation of a slab in our DFT code (364 atoms): 957 s on 60 vCPUs (AMD EPYC).", "r²SCAN+rVV10 single point of a slab in our DFT code (364 atoms): 782 s on 60 vCPUs (Intel Xeon).", "r²SCAN+rVV10 relaxation of a slab in our DFT code, 2 runs (144 to 220 atoms): 119 to 396 s each on 16 vCPUs (AMD EPYC).", "r²SCAN+rVV10 single point of a slab in our DFT code, 2 runs (144 to 220 atoms): 74 to 514 s each on 16 vCPUs (AMD EPYC, Intel Xeon).", "r²SCAN+rVV10 relaxation of a slab in our DFT code, with no result as it stopped with an error, 2 runs: 557 to 603 s each on 16 vCPUs (Intel Xeon)."]}